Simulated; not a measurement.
{"series": "Adsorption of oxidants on amorphous HfO₂ with 6.7 F per nm²", "what_changes": "the oxidant", "about": "These values are gathered from the members' own records, and the series may have further members that aren't given here. A pair of members is compared in the methods that have both. The methods disagree on it if two put it in opposite orders, each by more than any stated margin, and it's otherwise too close to tell if one is within that margin. Signs are counted likewise. A percentage is null where the mean size is within the margin. Agreement between methods doesn't show that they're right.", "quantities": [{"quantity": "adsorption energy, in eV", "methods_and_checks": ["Plane-wave PAW DFT, with one adsorbate in a periodic slab's cell. A learned potential proposed the poses, r²SCAN+rVV10 relaxed the best, and the other functionals took its lowest structure, which they relaxed again on metals and left as it was elsewhere, so another form may be lower in them. Each value is for the lowest structure found in which the adsorbate stays whole, counted from the clean slab and the free adsorbate, and is negative for binding. A member that reacted in every start, or in effect in its lowest structure, is missing. Reactions weren't searched for and no barrier was calculated, so a member with no remark on a lower product may be only metastable too. Members can also differ in their cell, as each one's coverage shows, and unlike surfaces in their slab's thickness and in how fully they're ended."], "members": [{"member": "H2O", "note": "0.8 per nm²; O bonded to the surface's Hf at 2.25 Å, hydrogen-bonded, with 1 Hf–F bond of the slab opened, reaching below the outermost atoms; counted from a metastable form of the clean slab; its class is unchecked against measurements", "r²SCAN+rVV10": -1.36, "rev-vdW-DF2": -1.19, "RPBE-D3": -1.08, "HSE06-D3": -1.32, "ωB97M-V": -1.29}, {"member": "H2O2", "note": "0.8 per nm²; O bonded to the surface's Hf at 2.45 Å, hydrogen-bonded, with 1 Hf–F bond of the slab opened, reaching below the outermost atoms; counted from a metastable form of the clean slab; its class is unchecked against measurements", "r²SCAN+rVV10": -1.33, "rev-vdW-DF2": -1.09, "RPBE-D3": -0.87, "HSE06-D3": -1.13, "ωB97M-V": -1.24}, {"member": "O2", "note": "0.8 per nm²; O bonded to the surface's Hf at 2.79 Å, reaching below the outermost atoms; counted from a metastable form of the clean slab; its class is unchecked against measurements", "r²SCAN+rVV10": -0.3, "rev-vdW-DF2": -0.21, "RPBE-D3": -0.15, "HSE06-D3": -0.22, "ωB97M-V": -0.28}, {"member": "O3", "note": "0.8 per nm²; O bonded to the surface's Hf at 2.34 Å, reaching below the outermost atoms; counted from a metastable form of the clean slab; its class is unchecked against measurements; its own record has a doubt", "r²SCAN+rVV10": -1.02, "rev-vdW-DF2": -0.82, "RPBE-D3": -0.47, "HSE06-D3": -0.37}, {"member": "N2O", "note": "0.8 per nm²; O bonded to the surface's Hf at 2.43 Å; counted from a metastable form of the clean slab; its class is unchecked against measurements", "r²SCAN+rVV10": -0.6, "rev-vdW-DF2": -0.43, "RPBE-D3": -0.3, "HSE06-D3": -0.52, "ωB97M-V": -0.64}, {"member": "CO2", "note": "0.8 per nm²; O bonded to the surface's Hf at 2.37 Å, with 1 Hf–F bond of the slab opened; counted from a metastable form of the clean slab; its class is unchecked against measurements", "r²SCAN+rVV10": -0.62, "rev-vdW-DF2": -0.46, "RPBE-D3": -0.35, "HSE06-D3": -0.56, "ωB97M-V": -0.59}], "agreement": {"margin": 0.05, "all methods": {"on_each_member's_sign": {"agree": 6, "disagree": 0}, "on_each_pair's_order": {"agree": 11, "disagree": 2, "too_close_to_tell": 2}}, "rev-vdW-DF2 against r²SCAN+rVV10": {"on_each_member's_sign": {"agree": 6, "disagree": 0}, "on_each_pair's_order": {"agree": 13, "disagree": 0, "too_close_to_tell": 2}, "mean_difference": 0.172, "mean_absolute_difference_as_percent_of_the_mean_size": 19.7, "mean_absolute_difference_in_changes_between_members_as_percent_of_their_mean_size": 11.0}, "RPBE-D3 against r²SCAN+rVV10": {"on_each_member's_sign": {"agree": 6, "disagree": 0}, "on_each_pair's_order": {"agree": 13, "disagree": 0, "too_close_to_tell": 2}, "mean_difference": 0.335, "mean_absolute_difference_as_percent_of_the_mean_size": 38.4, "mean_absolute_difference_in_changes_between_members_as_percent_of_their_mean_size": 32.8}, "HSE06-D3 against r²SCAN+rVV10": {"on_each_member's_sign": {"agree": 6, "disagree": 0}, "on_each_pair's_order": {"agree": 11, "disagree": 2, "too_close_to_tell": 2}, "mean_difference": 0.185, "mean_absolute_difference_as_percent_of_the_mean_size": 21.2, "mean_absolute_difference_in_changes_between_members_as_percent_of_their_mean_size": 44.0}, "ωB97M-V against r²SCAN+rVV10": {"on_each_member's_sign": {"agree": 5, "disagree": 0}, "on_each_pair's_order": {"agree": 8, "disagree": 0, "too_close_to_tell": 2}, "mean_difference": 0.034, "mean_absolute_difference_as_percent_of_the_mean_size": 5.9, "mean_absolute_difference_in_changes_between_members_as_percent_of_their_mean_size": 10.9}}}]}